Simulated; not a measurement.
{"material": "P4/nmm LaCuOS(001) on R-3 ZnPtF₆(11-20)", "family": "junctions of semiconductors and insulators", "design": {"substrate": "ZnPtF6", "film": "LaCuOS", "fit": 1}, "method": "One abrupt interface between two stoichiometric slabs in vacuum, at 0 K, with the film strained to the substrate. Indices are on the axes of each space group's standard setting. Each crystal was relaxed beforehand in r²SCAN+rVV10 in VASP. The learned potential PET-MAD ranked its faces and endings, and with D3 chose the arrangement, and but for magnetic metals and some other magnets set the film's thinning and inner displacements and each slab's far face, which DFT holds as they are. r²SCAN+rVV10 in our DFT code (PAW, 480 eV, dipole correction) relaxed up to 6 Å on each side of the interface, and the same atoms of each slab alone, for up to three pairs of endings. The values are those of the pair with the highest work of separation less the cost of its two cuts, which is the potential's less what the bare slabs gain in DFT. That pair's bare film is then compared, by its shape, with a table, made once beforehand, of the substrates that this library's calculations relaxed for the same cut of its face. Here the most like of them lies clearly above the lowest in a cell that tiles this one, of those with no more paired anions. So the film is also started from that lowest slab, strained to fit, and relaxed and run in the same way as the search's. It ends 0.14 J/m² lower, so the work of separation, the film's bare levels and the dipole are that film's. The field that carries the film's band edges to the interface in the joined cell is still fitted with the search's own film. Band edges are those of the unstrained bulk crystals in HSE06, plus any spin–orbit shift, lined up by the atoms' potentials in each slab's middle, and followed to the interface along any field there. The spin–orbit shifts of ZnPtF₆ and LaCuOS are from r²SCAN in VASP.", "check_against_measurements": {"summary": "The valence offsets were compared with published measurements on 103 pairs, whatever face was measured, and the conduction offsets on 40, many of them derived from measured gaps. They were 0.91 and 0.93 eV off (root mean square). Half of the valence offsets were within 0.38 eV, but 19 missed by over 1 eV, and the worst by 3.9 eV. Sorted afterwards, those with a face that is said to be made neutral by a partly filled plane, or with a warning of a field, did no better than predicting no change, and those with a gap of over 6 eV were about 1.2 eV off. The work and the dipole are unchecked. About a fifth of the library was added after this comparison: most of its magnets, ordered alloys and semimetals, every crystal of over 24 atoms, and those with Pr, Nd or a noble gas.", "properties": {"valence offset": {"bar": "missed, with a mean error in a change of 0.92 eV, against a bar of 0.35 and 1.76 for predicting no change", "least_change_taken_as_resolved": "0.95 eV"}, "conduction offset": {"bar": "missed, with a mean error in a change of 0.70 eV, against a bar of 0.35 and 1.42 for predicting no change", "least_change_taken_as_resolved": "0.95 eV"}}}, "known_limit": "Our DFT code often warns that a k-mesh, which is shifted off Γ, lacks the crystal's symmetry. For 107 bulk crystals with that warning, the HSE06 gaps were within 0.1 eV of VASP's. Its effect on the slabs is untested.", "warnings": ["Nothing tests how far the two crystals would react in time, or whether this interface could be grown. Other faces, endings or oxygen contents can give very different values."], "caution": "Some of these results are doubtful; see the notes after them.", "substrate": {"formula": "ZnPtF6", "space_group": "R-3", "lattice_lengths_A": [4.885, 4.885, 13.763], "face": "(11-20)", "cells_in_the_ending": 1, "outer_planes_before_relaxing": "F, F₂ at 0.8 Å, ZnPt at 1.6 Å, F₃ at 2.4 Å (the cut goes through a plane of F₃, and leaves it partly filled, with F)", "on_the_relaxed_bare_face": "each element's outermost atom lies at a depth of 0.0 Å for F, 1.5 Å for Pt and 1.9 Å for Zn", "hse06_gap_eV": 4.27, "r2scan_rvv10_gap_without_spin_orbit_coupling_eV": 2.73, "spin_orbit_coupling_included": true, "bare_ionisation_energy_eV": 10.27, "bare_electron_affinity_eV": 6.0}, "film": {"formula": "LaCuOS", "space_group": "P4/nmm", "lattice_lengths_A": [3.965, 3.965, 8.464], "face": "(001)", "cells_in_the_ending": 1, "outer_planes_before_relaxing": "Cu, S at 1.3 Å, La at 3.0 Å (the cut goes through a plane of Cu₂, and leaves it partly filled, with Cu)", "on_the_relaxed_bare_face": "each element's outermost atom lies at a depth of 0.0 Å for Cu, 0.5 Å for S, 2.5 Å for La and 3.7 Å for O", "note": "The lattice lengths are the unstrained crystal's, and the bare levels the strained film's.", "hse06_gap_eV": 2.86, "r2scan_rvv10_gap_without_spin_orbit_coupling_eV": 1.91, "spin_orbit_coupling_included": true, "bare_ionisation_energy_eV": 5.66, "bare_electron_affinity_eV": 2.8}, "fit": "5 cells of LaCuOS(001) on 2 of ZnPtF₆(11-20), with [110] along [1-10-1], in 77.6 Å² and 248 atoms; the film is strained by +3.9% and −4.9% in the plane and +0.7% along its normal", "values": {"valence_offset_eV": 2.75, "conduction_offset_eV": 1.34, "work_of_separation_J_per_m2": 0.88, "shortest_distance_across_A": 1.98, "interface_dipole_eV": -1.86, "alignment": "staggered (type II), with the lower conduction edge in ZnPtF₆ and the higher valence edge in LaCuOS"}, "standard_errors": {}, "definitions": {"valence_offset_eV": "The film's valence edge less the substrate's.", "conduction_offset_eV": "The film's conduction edge less the substrate's.", "work_of_separation_J_per_m2": "The energy to part the interface into two relaxed slabs, with the film still strained.", "shortest_distance_across_A": "The shortest distance between an atom of the substrate and one of the film.", "interface_dipole_eV": "How far joining raises the film's levels against the substrate's, from where a common vacuum level puts them."}, "search": ["the learned potential PET-MAD, with D3's dispersion, relaxed 32 placings, and has a work of separation of 1.00 J/m² for this one, against its own bare slabs", "ZnPtF₆ ends, before relaxing and in one cell of its face, in F, F₂ at 0.8 Å, ZnPt at 1.6 Å, F₃ at 2.4 Å (the cut goes through a plane of F₃, and leaves it partly filled, with F)", "LaCuOS ends, before relaxing and in one cell of its face, in Cu, S at 1.3 Å, La at 3.0 Å (the cut goes through a plane of Cu₂, and leaves it partly filled, with Cu)"], "other_endings": [], "bonding": "shortest distance across 1.98 Å (Cu–F, the film's atom first); contacts within 1.17 times their covalent radii and 0.7 Å of both atoms' shortest: Cu–F 7.7 per nm² at 1.98–2.19 Å", "structure": {"cell_A": [[5.385, 0.0, 0.0], [1.909, 14.415, 0.0], [0.0, 0.0, 60.48]], "symbols": "F F F Zn Pt F F F F F F Zn Pt F F F F F F Zn Pt F F F F F F Zn Pt F F F F F F Zn Pt F F F F F F Zn Pt F F F F F F Zn Pt F F F F F F Zn Pt F F F F F F Zn Pt F F F F F F Zn Pt F F F F F F Zn Pt F F F F F F Zn Pt F F F F F F Zn Pt F F F F F F Zn Pt F F F F F F Zn Pt F F F F F F Zn Pt F F F Cu S La O O La S Cu Cu S La O O La S Cu Cu S La O O La S Cu Cu S La O O La S Cu Cu S La O O La S Cu Cu S La O O La S Cu Cu S La O O La S Cu Cu S La O O La S Cu Cu S La O O La S Cu Cu S La O O La S Cu Cu S La O O La S Cu Cu S La O O La S Cu Cu S La O O La S Cu Cu S La O O La S Cu Cu S La O O La S Cu", "substrate_atoms": 128, "positions_from_the_learned_potential_A": [[2.68, 6.71, 7.07], [5.25, 6.69, 7.78], [2.89, 1.88, 7.96], [3.26, 3.47, 8.97], [3.64, 7.22, 8.61], [3.43, 5.37, 9.24], [1.02, 0.59, 9.51], [5.08, 3.05, 9.5], [3.68, 0.59, 10.24], [2.21, 2.99, 10.5], [0.82, 5.34, 10.38], [6.34, 7.23, 11.11], [0.5, 3.6, 11.2], [5.58, 1.85, 11.98], [4.17, 4.18, 11.89], [2.67, 6.62, 12.01], [1.39, 4.18, 12.82], [5.32, 6.64, 12.76], [2.93, 1.77, 12.82], [3.17, 3.6, 13.6], [3.65, 7.21, 13.6], [3.4, 5.44, 14.39], [1.01, 0.58, 14.39], [4.89, 3.01, 14.45], [3.66, 0.59, 15.18], [2.16, 3.03, 15.24], [0.72, 5.37, 15.25], [0.95, 7.21, 16.04], [0.48, 3.6, 16.04], [5.62, 1.84, 16.83], [4.18, 4.18, 16.84], [2.68, 6.62, 16.89], [1.45, 4.2, 17.63], [5.33, 6.63, 17.68], [2.94, 1.77, 17.69], [3.17, 3.6, 18.48], [3.65, 7.21, 18.48], [3.4, 5.44, 19.27], [1.01, 0.58, 19.28], [4.89, 3.01, 19.33], [3.66, 0.59, 20.07], [2.16, 3.03, 20.13], [0.72, 5.37, 20.13], [0.95, 7.21, 20.92], [0.48, 3.6, 20.92], [0.25, 1.83, 21.73], [4.19, 4.19, 21.76], [2.75, 6.63, 21.7], [1.43, 4.19, 22.54], [5.36, 6.61, 22.67], [3.0, 1.72, 22.58], [3.15, 3.58, 23.32], [3.63, 7.2, 23.32], [3.29, 5.45, 24.15], [0.93, 0.57, 24.08], [4.69, 2.96, 24.5], [3.47, 0.46, 25.13], [2.05, 2.85, 24.88], [0.75, 5.36, 25.08], [5.3, 0.12, 25.61], [0.54, 3.58, 25.88], [0.35, 1.73, 26.69], [4.49, 4.41, 26.93], [1.87, 4.15, 27.18], [3.64, 13.92, 7.07], [6.21, 13.9, 7.78], [3.84, 9.09, 7.96], [4.22, 10.68, 8.97], [2.69, 0.01, 8.61], [4.38, 12.57, 9.24], [1.97, 7.79, 9.51], [6.03, 10.26, 9.5], [4.64, 7.79, 10.24], [3.16, 10.19, 10.5], [1.77, 12.54, 10.38], [5.38, 0.02, 11.11], [1.45, 10.81, 11.2], [6.53, 9.06, 11.98], [5.12, 11.39, 11.89], [3.62, 13.83, 12.01], [2.34, 11.39, 12.82], [6.28, 13.84, 12.76], [3.88, 8.98, 12.82], [4.12, 10.81, 13.6], [4.6, 14.42, 13.6], [4.36, 12.65, 14.39], [1.96, 7.78, 14.39], [5.85, 10.22, 14.45], [4.62, 7.8, 15.18], [3.12, 10.23, 15.24], [1.68, 12.58, 15.25], [1.91, 14.42, 16.04], [1.43, 10.81, 16.04], [6.57, 9.04, 16.83], [5.13, 11.39, 16.84], [3.63, 13.82, 16.89], [2.4, 11.4, 17.63], [6.29, 13.84, 17.68], [3.89, 8.98, 17.69], [4.12, 10.81, 18.48], [4.6, 14.42, 18.48], [4.36, 12.65, 19.27], [1.96, 7.78, 19.28], [5.85, 10.22, 19.33], [4.62, 7.8, 20.07], [3.12, 10.23, 20.13], [1.68, 12.58, 20.13], [1.91, 14.42, 20.92], [1.43, 10.81, 20.92], [1.21, 9.03, 21.72], [5.14, 11.38, 21.76], [3.69, 13.85, 21.74], [2.4, 11.39, 22.53], [6.3, 13.82, 22.67], [3.98, 8.96, 22.58], [4.11, 10.81, 23.37], [4.58, 14.39, 23.37], [4.25, 12.65, 24.2], [1.92, 7.89, 23.99], [5.84, 10.43, 24.36], [4.4, 7.73, 25.07], [3.13, 10.13, 25.05], [1.89, 12.61, 25.64], [6.22, 7.23, 25.38], [1.51, 10.68, 25.99], [1.18, 8.73, 26.57], [5.28, 11.34, 26.89], [2.59, 10.66, 27.63], [4.39, 8.61, 53.41], [5.81, 7.17, 52.68], [5.64, 10.08, 50.88], [4.37, 8.63, 49.59], [1.68, 8.63, 49.65], [5.8, 7.19, 48.34], [5.64, 10.07, 46.74], [4.37, 8.64, 45.38], [1.68, 8.63, 45.38], [5.8, 7.19, 44.02], [5.64, 10.08, 42.39], [4.37, 8.63, 41.08], [1.68, 8.63, 41.15], [5.8, 7.19, 39.84], [5.64, 10.07, 38.21], [4.37, 8.64, 36.85], [1.68, 8.63, 36.86], [5.8, 7.19, 35.5], [5.65, 10.06, 33.79], [4.36, 8.62, 32.55], [1.68, 8.62, 32.59], [5.79, 7.17, 31.25], [5.63, 10.01, 29.76], [1.73, 8.64, 28.77], [1.54, 11.5, 53.41], [2.96, 10.05, 52.68], [2.79, 12.96, 50.88], [6.91, 11.51, 49.59], [4.22, 11.52, 49.65], [2.95, 10.07, 48.34], [2.79, 12.95, 46.74], [6.91, 11.52, 45.38], [4.22, 11.52, 45.38], [2.95, 10.07, 44.02], [2.79, 12.96, 42.39], [6.91, 11.52, 41.08], [4.22, 11.52, 41.15], [2.95, 10.08, 39.84], [2.79, 12.95, 38.21], [6.91, 11.52, 36.85], [4.22, 11.52, 36.86], [2.95, 10.07, 35.5], [2.8, 12.96, 33.81], [1.54, 11.52, 32.55], [4.22, 11.52, 32.6], [2.95, 10.07, 31.26], [2.88, 13.0, 29.56], [4.27, 11.45, 28.66], [4.7, 2.85, 53.41], [0.73, 1.4, 52.68], [5.96, 4.31, 50.88], [4.69, 2.87, 49.59], [2.0, 2.87, 49.65], [0.73, 1.43, 48.34], [0.57, 4.31, 46.74], [4.69, 2.87, 45.38], [1.99, 2.87, 45.38], [0.73, 1.42, 44.02], [5.95, 4.31, 42.39], [4.69, 2.87, 41.08], [1.99, 2.87, 41.15], [0.73, 1.43, 39.84], [0.57, 4.31, 38.21], [4.69, 2.87, 36.85], [1.99, 2.87, 36.86], [0.73, 1.42, 35.5], [5.95, 4.32, 33.84], [4.69, 2.85, 32.61], [2.0, 2.86, 32.66], [0.74, 1.45, 31.3], [5.94, 4.26, 29.85], [2.1, 2.97, 28.79], [4.08, 14.38, 53.41], [5.49, 12.93, 52.68], [3.42, 1.43, 50.88], [4.06, 14.4, 49.59], [6.75, 14.4, 49.65], [5.49, 12.96, 48.34], [3.42, 1.42, 46.74], [4.06, 14.4, 45.38], [6.75, 14.4, 45.38], [5.49, 12.95, 44.02], [3.42, 1.43, 42.39], [4.06, 14.4, 41.08], [6.75, 14.4, 41.15], [5.48, 12.96, 39.84], [3.42, 1.42, 38.21], [4.06, 14.4, 36.85], [6.75, 14.4, 36.86], [5.49, 12.95, 35.5], [3.42, 1.4, 33.84], [4.07, 14.39, 32.55], [6.76, 14.39, 32.6], [5.49, 12.95, 31.26], [3.42, 1.43, 29.57], [4.9, 0.0, 28.81], [1.85, 5.73, 53.41], [3.27, 4.28, 52.68], [3.11, 7.19, 50.88], [1.84, 5.75, 49.59], [4.53, 5.75, 49.65], [3.26, 4.31, 48.34], [3.11, 7.19, 46.74], [1.84, 5.75, 45.38], [4.53, 5.75, 45.38], [3.26, 4.31, 44.02], [3.11, 7.19, 42.39], [1.84, 5.75, 41.08], [4.53, 5.75, 41.15], [3.26, 4.31, 39.84], [3.11, 7.19, 38.21], [1.84, 5.75, 36.85], [4.53, 5.75, 36.86], [3.26, 4.31, 35.5], [3.1, 7.21, 33.83], [1.84, 5.76, 32.59], [4.53, 5.76, 32.64], [3.26, 4.32, 31.33], [3.12, 7.08, 29.5], [4.45, 5.51, 28.68]], "relaxed_positions_A": [[2.68, 6.71, 7.07], [5.25, 6.69, 7.78], [2.89, 1.88, 7.96], [3.26, 3.47, 8.97], [3.64, 7.22, 8.61], [3.43, 5.37, 9.24], [1.02, 0.59, 9.51], [5.08, 3.05, 9.5], [3.68, 0.59, 10.24], [2.21, 2.99, 10.5], [0.82, 5.34, 10.38], [6.34, 7.23, 11.11], [0.5, 3.6, 11.2], [5.58, 1.85, 11.98], [4.17, 4.18, 11.89], [2.67, 6.62, 12.01], [1.39, 4.18, 12.82], [5.32, 6.64, 12.76], [2.93, 1.77, 12.82], [3.17, 3.6, 13.6], [3.65, 7.21, 13.6], [3.4, 5.44, 14.39], [1.01, 0.58, 14.39], [4.89, 3.01, 14.45], [3.66, 0.59, 15.18], [2.16, 3.03, 15.24], [0.72, 5.37, 15.25], [0.95, 7.21, 16.04], [0.48, 3.6, 16.04], [5.62, 1.84, 16.83], [4.18, 4.18, 16.84], [2.68, 6.62, 16.89], [1.45, 4.2, 17.63], [5.33, 6.63, 17.68], [2.94, 1.77, 17.69], [3.17, 3.6, 18.48], [3.65, 7.21, 18.48], [3.4, 5.44, 19.27], [1.01, 0.58, 19.28], [4.89, 3.01, 19.33], [3.66, 0.59, 20.07], [2.16, 3.03, 20.13], [0.72, 5.37, 20.13], [0.95, 7.21, 20.92], [0.48, 3.6, 20.92], [0.24, 1.84, 21.71], [4.19, 4.18, 21.73], [2.71, 6.62, 21.72], [1.44, 4.18, 22.5], [5.33, 6.64, 22.56], [3.01, 1.79, 22.56], [3.21, 3.64, 23.37], [3.64, 7.22, 23.31], [3.42, 5.47, 24.13], [0.92, 0.66, 24.01], [4.82, 3.16, 24.49], [3.47, 0.62, 24.99], [2.13, 3.04, 24.9], [0.9, 5.66, 25.05], [5.31, 0.63, 25.63], [0.66, 3.92, 25.86], [0.44, 2.15, 26.73], [4.6, 4.74, 26.86], [1.98, 4.39, 27.18], [3.64, 13.92, 7.07], [6.21, 13.9, 7.78], [3.84, 9.09, 7.96], [4.22, 10.68, 8.97], [2.69, 0.01, 8.61], [4.38, 12.57, 9.24], [1.97, 7.79, 9.51], [6.03, 10.26, 9.5], [4.64, 7.79, 10.24], [3.16, 10.19, 10.5], [1.77, 12.54, 10.38], [5.38, 0.02, 11.11], [1.45, 10.81, 11.2], [6.53, 9.06, 11.98], [5.12, 11.39, 11.89], [3.62, 13.83, 12.01], [2.34, 11.39, 12.82], [6.28, 13.84, 12.76], [3.88, 8.98, 12.82], [4.12, 10.81, 13.6], [4.6, 14.42, 13.6], [4.36, 12.65, 14.39], [1.96, 7.78, 14.39], [5.85, 10.22, 14.45], [4.62, 7.8, 15.18], [3.12, 10.23, 15.24], [1.68, 12.58, 15.25], [1.91, 14.42, 16.04], [1.43, 10.81, 16.04], [6.57, 9.04, 16.83], [5.13, 11.39, 16.84], [3.63, 13.82, 16.89], [2.4, 11.4, 17.63], [6.29, 13.84, 17.68], [3.89, 8.98, 17.69], [4.12, 10.81, 18.48], [4.6, 14.42, 18.48], [4.36, 12.65, 19.27], [1.96, 7.78, 19.28], [5.85, 10.22, 19.33], [4.62, 7.8, 20.07], [3.12, 10.23, 20.13], [1.68, 12.58, 20.13], [1.91, 14.42, 20.92], [1.43, 10.81, 20.92], [1.19, 9.05, 21.7], [5.14, 11.38, 21.73], [3.66, 13.85, 21.71], [2.42, 11.42, 22.48], [6.26, 13.85, 22.61], [3.9, 8.97, 22.51], [4.1, 10.79, 23.41], [4.55, 14.45, 23.32], [4.19, 12.72, 24.13], [1.94, 7.81, 24.04], [5.85, 10.43, 24.19], [4.5, 7.81, 24.95], [3.12, 10.07, 24.94], [1.77, 13.62, 26.77], [6.32, 7.73, 25.71], [1.42, 10.31, 25.91], [0.69, 7.25, 27.49], [5.11, 10.76, 26.81], [2.5, 10.13, 27.55], [4.42, 8.57, 53.51], [5.84, 7.12, 52.78], [5.68, 10.03, 50.98], [4.41, 8.58, 49.69], [1.72, 8.58, 49.75], [5.83, 7.14, 48.44], [5.68, 10.02, 46.84], [4.41, 8.59, 45.48], [1.72, 8.59, 45.49], [5.83, 7.14, 44.12], [5.68, 10.03, 42.49], [4.41, 8.59, 41.19], [1.72, 8.58, 41.25], [5.83, 7.14, 39.94], [5.68, 10.02, 38.32], [4.41, 8.59, 36.95], [1.72, 8.59, 36.96], [5.83, 7.14, 35.6], [5.68, 10.03, 33.89], [4.41, 8.58, 32.65], [1.72, 8.58, 32.7], [5.83, 7.13, 31.36], [5.62, 10.01, 29.78], [1.63, 8.55, 28.82], [1.57, 11.45, 53.51], [2.99, 10.0, 52.78], [2.83, 12.91, 50.98], [6.94, 11.47, 49.69], [4.25, 11.47, 49.75], [2.98, 10.03, 48.44], [2.83, 12.91, 46.84], [6.94, 11.47, 45.48], [4.25, 11.47, 45.49], [2.99, 10.02, 44.12], [2.83, 12.91, 42.49], [6.94, 11.47, 41.19], [4.25, 11.47, 41.25], [2.98, 10.03, 39.94], [2.83, 12.91, 38.32], [6.94, 11.47, 36.95], [4.25, 11.47, 36.96], [2.99, 10.02, 35.6], [2.83, 12.92, 33.86], [1.56, 11.47, 32.62], [4.26, 11.47, 32.68], [2.99, 10.01, 31.34], [2.92, 12.77, 29.62], [4.19, 11.29, 28.48], [4.74, 2.8, 53.51], [0.77, 1.35, 52.78], [5.99, 4.26, 50.98], [4.72, 2.82, 49.69], [2.03, 2.82, 49.75], [0.76, 1.38, 48.44], [0.61, 4.26, 46.84], [4.72, 2.82, 45.48], [2.03, 2.82, 45.49], [0.76, 1.37, 44.12], [5.99, 4.26, 42.49], [4.72, 2.82, 41.19], [2.03, 2.82, 41.25], [0.76, 1.38, 39.94], [0.61, 4.26, 38.32], [4.72, 2.82, 36.95], [2.03, 2.82, 36.96], [0.76, 1.37, 35.6], [5.99, 4.24, 33.89], [4.72, 2.8, 32.61], [2.03, 2.81, 32.66], [0.76, 1.39, 31.29], [5.97, 4.25, 29.78], [2.16, 2.95, 28.74], [4.11, 14.33, 53.51], [5.53, 12.88, 52.78], [3.45, 1.38, 50.98], [4.1, 14.35, 49.69], [6.79, 14.35, 49.75], [5.52, 12.91, 48.44], [3.46, 1.37, 46.84], [4.09, 14.35, 45.48], [6.79, 14.35, 45.49], [5.52, 12.91, 44.12], [3.45, 1.38, 42.49], [4.09, 14.35, 41.19], [6.79, 14.35, 41.25], [5.52, 12.91, 39.94], [3.46, 1.37, 38.32], [4.09, 14.35, 36.95], [6.79, 14.35, 36.96], [5.52, 12.91, 35.6], [3.46, 1.36, 33.85], [4.1, 14.35, 32.57], [6.79, 14.35, 32.62], [5.52, 12.88, 31.29], [3.49, 1.32, 29.51], [4.9, -0.21, 28.67], [1.89, 5.68, 53.51], [3.3, 4.23, 52.78], [3.14, 7.14, 50.98], [1.87, 5.7, 49.69], [4.57, 5.7, 49.75], [3.3, 4.26, 48.44], [3.14, 7.14, 46.84], [1.87, 5.7, 45.48], [4.56, 5.7, 45.49], [3.3, 4.26, 44.12], [3.14, 7.15, 42.49], [1.87, 5.7, 41.19], [4.57, 5.7, 41.25], [3.3, 4.26, 39.94], [3.14, 7.14, 38.32], [1.87, 5.7, 36.95], [4.56, 5.7, 36.96], [3.3, 4.26, 35.6], [3.14, 7.15, 33.92], [1.88, 5.7, 32.66], [4.57, 5.7, 32.72], [3.3, 4.29, 31.34], [3.19, 7.11, 29.66], [4.64, 5.75, 28.64]], "largest_force_eV_per_A": 0.042}, "notes_on_the_results": {"warnings": ["Alone, the slab of ZnPtF₆ has states deep in its gap, as a face that isn't fully reconstructed does. Its bare levels, the dipole and the work may therefore be far from a real surface's, and so may the line-up where the crystals hardly bond.", "LaCuOS's bare levels, and so the dipole, are those of its partly filled plane, and may be far from a real surface's. So may the line-up, where the crystals hardly bond.", "The joined cell has next to no gap in r²SCAN, so the offsets depend on how the states there are filled.", "The joined cell has rearranged, moving an atom of F in ZnPtF₆ by 2.1 Å, and another search could end elsewhere.", "The crystals have begun to react or mix, and the values include that. These atoms have lost at least half of their shortest bonds to their own crystal, and are bonded to the other: 2 F of ZnPtF₆ (from Pt to Cu).", "Alone, the slab of LaCuOS has rearranged, moving an atom of Cu by 2.7 Å. Its bare levels are that slab's, and the work is measured against it.", "The joined cell is the search's own, and wasn't started again from the lower bare film, so it may not be the lowest. A lower one would have a higher work, and could have another line-up and dipole.", "The comparison with measurements had each search's own bare slabs and joined cell, so it doesn't test a work that is found this way."]}, "run_times": ["structure search with the learned potential PET-MAD and D3 (248 atoms): 723 s on 16 vCPUs (AMD EPYC).", "r²SCAN+rVV10 potentials and edges of a bulk crystal in our DFT code, 2 runs (8 atoms): 4 to 7 s each on 16 vCPUs (AMD EPYC).", "HSE06 band edges of a bulk crystal in our DFT code, 2 runs (8 atoms): 9 to 16 s each on 16 vCPUs (AMD EPYC, Intel Xeon).", "r²SCAN+rVV10 relaxation of a slab in our DFT code, 3 runs (120 to 248 atoms): 196 to 3,014 s each on 16 vCPUs (AMD EPYC, Intel Xeon).", "r²SCAN+rVV10 single point of a slab in our DFT code, 3 runs (120 to 248 atoms): 71 to 654 s each on 16 vCPUs (AMD EPYC, Intel Xeon).", "r²SCAN+rVV10 relaxation of the film that starts from the table's slab in our DFT code (120 atoms): 904 s on 16 vCPUs (Intel Xeon).", "r²SCAN+rVV10 single point of the film that starts from the table's slab in our DFT code (120 atoms): 170 s on 16 vCPUs (Intel Xeon).", "HSE06 band edges of ZnPtF₆, at listed points and over the zone, in our DFT code (8 atoms): 18 s on 16 vCPUs (AMD EPYC).", "HSE06 band edges of LaCuOS, at listed points and over the zone, in our DFT code (8 atoms): 12 s on 16 vCPUs (Intel Xeon)."]}